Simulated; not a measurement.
{"property": "how strain changes a point defect's energies", "host": "monoclinic HfO2", "formula": "HfO2", "defect": "Ca on a site of Hf paired with Si on a site of Hf", "symbol": "Ca_Hf–Si_Hf", "method": "Plane-wave PAW DFT, in a supercell of 144 sites with one k-point away from Γ, Gaussian smearing of 0.01 eV and no symmetry, at 0 K and without vibrations, dispersion or spin–orbit coupling. Each charge starts from its own lowest site, structure and spin, which a search of many sites, rebonded shapes and random moves had found in r²SCAN and HSE06, without strain and with an older build. HSE06 relaxed the atoms to 0.005 eV/Å without strain, and to 0.01 at each strain of the series. DD-r²SCAN and r²SCAN each moved the atoms again, without strain. Each method has its own lattice and elastic constants, and its cutoff's middle is 510 eV in HSE06, 570 eV in DD-r²SCAN and 570 eV in r²SCAN. DD-r²SCAN is a dielectric-dependent global hybrid on r²SCAN, whose 22.0% of exact exchange is the inverse of r²SCAN's optical permittivity. Each relaxed cell was searched for lower electronic states. A strained one starts from the unstrained structure and magnetic order, so another form may come lower under strain. Dipoles come from the stress less the perfect supercell's, averaged over the defect's own symmetry. Charged formation energies have Kumagai and Oba's correction, with r²SCAN's static permittivity and its slope in the strain. Their dipoles take the band edge's own slope, in place of the program's estimated offset.", "known_error": "Against measurements, and as a share of their mean size, HSE06 missed the volumes of 12 dopants in Si, Ge, GaAs and diamond by 20% on average, the pressure shifts of 16 levels in Si, Ge, GaAs and InP by 19%, and the traceless dipoles of 6 defects in Si and diamond by 26%, with every clear sign right. Most of those levels' shifts are largely the band's own. No other host was checked, and so no oxide or nitride.", "definitions": "Strain and stress are positive in tension. The conventional cell's a lies along x and its b in the plane of x and y, and tensors are listed as xx, yy, zz, yz, xz and xy. The elastic dipole is minus the formation energy's slope in the strain, with the atoms' chemical potentials fixed. The relaxation volume is that energy's slope in the pressure, where 1 Å³ is 6.24 meV/GPa. It's the crystal's change of volume at a fixed number of sites. An atom's listed neighbours are only its nearest, and may leave out bonds that are over about a tenth longer. A charged defect's values depend on where its electrons go, and have the Fermi level tied to the valence band's top unless they name the conduction band. Where a strain splits either edge, dipoles and slopes take its mean, while the series takes the highest valence state and the lowest conduction one. Under biaxial strain the crystal is a film on the named plane with a free face, and under uniaxial stress a bar along the named direction with free sides, both by linear elasticity. The values hold only for the printed form and its copies under the host's symmetry. Any form on an unlike site or along an unlike bond wasn't strained, though it can lie close in energy and have slopes of the other sign.", "notes": ["By the search it can also take the charge -4, -3, 0 and +1, at which it wasn't strained."], "host_crystal": {"space_group": "P2_1/c", "a_b_c_Å": {"HSE06": [5.127, 5.174, 5.302], "DD-r²SCAN": [5.102, 5.164, 5.274], "r²SCAN": [5.113, 5.182, 5.295]}, "β_in_HSE06_degrees": 99.6, "volume_per_atom_Å3": {"HSE06": 11.56, "DD-r²SCAN": 11.42, "r²SCAN": 11.53}, "bulk_modulus_GPa": {"HSE06": 209, "DD-r²SCAN": 202, "r²SCAN": 195}, "elastic_constants_in_HSE06_GPa": {"C11": 358, "C12": 180, "C13": 107, "C15": 45, "C22": 421, "C23": 174, "C25": -9, "C33": 305, "C35": 2, "C44": 97, "C46": -11, "C55": 101, "C66": 141}, "band_gap_eV": {"HSE06": 5.72, "DD-r²SCAN": 6.59, "r²SCAN": 4.59}, "gap_under_pressure_meV_per_GPa": {"HSE06": 0.4, "DD-r²SCAN": 7.8, "r²SCAN": 5.4}, "dipole_to_add_per_unit_charge_for_the_conduction_band_in_HSE06_eV": [0.9, 1.7, -2.1, 0.0, -2.7, 0.0]}, "states": [{"charge": -2, "net_spin_μB": 0, "structure_in_HSE06": {"point_group_within_0.1_Å": "1", "in_words": "One Ca has 7 O at 2.18 to 2.42 Å and 1 Si at 2.99 Å, and lies on a site of Hf, which in the perfect crystal has 7 neighbours at a mean 2.15 Å. One Si has 4 O at 1.61 to 1.71 Å, and lies 0.56 Å from a site of Hf, which in the perfect crystal has 7 neighbours at a mean 2.15 Å. The host's other largest moves are O by 0.60 Å, O by 0.57 Å, O by 0.45 Å and O by 0.33 Å.", "nearest_atoms_Å": ["Ca -0.93 0.14 -1.17", "Si 0.92 -0.13 1.17", "O -0.32 0.87 0.91", "O 0.29 -1.49 1.89", "O 1.08 -0.78 -0.36", "O 1.97 0.81 2.13", "O 0.25 1.80 -1.93", "O -1.76 -1.36 -2.63", "O -2.17 -1.42 0.11", "O -2.68 1.40 -0.07", "O -2.20 1.31 -2.86", "O 2.74 -1.49 2.86", "O 3.43 -1.51 -0.08"]}, "Bader_charges_and_volumes_in_HSE06": "Ca +1.60 e and 10.7 Å³; Si +3.28 e and 3.1 Å³; the perfect host's Hf +2.77 e and 9.8 Å³; the perfect host's O -1.39 e and 12.5 Å³", "elastic_dipole_eV": {"HSE06": [17.9, 1.0, 7.0, -6.8, -3.7, -6.8], "DD-r²SCAN": [19.3, 0.5, 9.8, -7.4, -4.1, -7.0], "r²SCAN": [18.5, 0.8, 9.0, -6.9, -3.7, -6.7]}, "relaxation_volume_Å3": {"HSE06": 8.7, "DD-r²SCAN": 11.4, "r²SCAN": 10.9}, "relaxation_volume_with_the_Fermi_level_at_the_conduction_band_Å3": {"HSE06": 8.6, "DD-r²SCAN": 8.9, "r²SCAN": 9.2}, "slopes_of_the_formation_energy": {"meV_per_%_of_biaxial_strain": {"(0 0 1)": {"HSE06": -137, "DD-r²SCAN": -117, "r²SCAN": -118}}, "meV_per_%_of_strain_under_uniaxial_stress": {"[1 0 0]": {"HSE06": -184, "DD-r²SCAN": -205, "r²SCAN": -193}}}}], "agreement_of_the_methods": "Each of the defect's volumes and slopes has 3 methods. Of the 4 that aren't close to zero, they agree on every sign, and their range is a median 13% of the largest size.", "series_in_HSE06": {"hydrostatic_pressure": {"volume_change_%": [-1.5, 0.0, 1.5], "pressure_GPa": [3.05, 0.0, -3.16], "band_gap_eV": [5.732, 5.718, 5.723], "charge_-2": {"change_in_formation_energy_meV": [183, 0, -157], "mean_distance_from_Ca_to_its_7_nearest_O_Å": [2.312, 2.326, 2.34], "mean_distance_from_Si_to_its_4_nearest_O_Å": [1.663, 1.664, 1.665]}}, "biaxial_strain_on_(0 0 1)": {"strain_%": [-2.0, -1.0, 0.0, 1.0, 2.0], "stress_GPa": [-8.91, -4.41, 0.0, 4.24, 8.28], "volume_change_per_unit_strain": 1.08, "band_gap_eV": [5.882, 5.782, 5.718, 5.67, 5.63], "rise_of_the_valence_top_beyond_its_mean_slope_meV": [-37, -8, 0, -7, -28], "charge_-2": {"change_in_formation_energy_meV": [236, 123, 0, -143, -315], "mean_distance_from_Ca_to_its_7_nearest_O_Å": [2.303, 2.314, 2.326, 2.337, 2.35], "mean_distance_from_Si_to_its_4_nearest_O_Å": [1.659, 1.662, 1.664, 1.666, 1.666]}}, "uniaxial_stress_along_[1 0 0]": {"strain_%": [-1.0, 0.0, 1.0], "stress_GPa": [-2.48, 0.0, 2.59], "volume_change_per_unit_strain": 0.49, "band_gap_eV": [5.737, 5.718, 5.7], "charge_-2": {"change_in_formation_energy_meV": [180, 0, -187], "mean_distance_from_Ca_to_its_7_nearest_O_Å": [2.321, 2.326, 2.33], "mean_distance_from_Si_to_its_4_nearest_O_Å": [1.665, 1.664, 1.664]}}}, "run_times": ["HSE06 relaxation and search for lower states of the perfect supercell, in the DFT code (144 atoms): 42 s on one H200.", "HSE06 relaxation and search for lower states, in the DFT code (144 atoms): 41 s on one H100.", "HSE06 relaxations and searches for lower states under strain of the perfect supercell, in the DFT code, 2 runs (144 atoms): 76 to 92 s each on one H200.", "HSE06 relaxations and searches for lower states under strain of the perfect supercell, in the DFT code (144 atoms): 138 s on one H100.", "HSE06 relaxations and searches for lower states under strain, in the DFT code (144 atoms): 326 s on one H100.", "DD-r²SCAN relaxation and search for lower states of the perfect supercell, in the DFT code (144 atoms): 56 s on one H200.", "DD-r²SCAN relaxation and search for lower states, in the DFT code (144 atoms): 58 s on one H100.", "r²SCAN relaxation and search for lower states of the perfect supercell, in the DFT code (144 atoms): 178 s on 16 vCPUs (AMD EPYC).", "r²SCAN relaxation and search for lower states, in the DFT code (144 atoms): 306 s on 16 vCPUs (AMD EPYC 9755)."]}